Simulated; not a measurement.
{"material": "P4/mmm FePt(100) on Pnma GaO₂H(100)", "family": "metals on semiconductors and insulators", "design": {"substrate": "GaO2H", "film": "FePt", "fit": 1}, "method": "One abrupt interface between two stoichiometric slabs in vacuum, at 0 K, with the film strained to the substrate. Indices are on the axes of each space group's standard setting. Each crystal was relaxed beforehand in r²SCAN+rVV10 in VASP. The learned potential PET-MAD ranked its faces and endings, and with D3 chose the arrangement, and but for magnetic metals and some other magnets set the film's thinning and inner displacements and each slab's far face, which DFT holds as they are. r²SCAN+rVV10 in our DFT code (PAW, 480 eV, dipole correction) relaxed up to 6 Å on each side of the interface, and the same atoms of each slab alone, for up to three pairs of endings. The values are those of the pair with the highest work of separation less the cost of its two cuts, which is the potential's less what the bare slabs gain in DFT. Band edges are those of the unstrained bulk crystals in HSE06, plus any spin–orbit shift from r²SCAN in VASP, lined up by the atoms' potentials in each slab's middle, and followed to the interface along any field there.", "check_against_measurements": {"summary": "The barriers were compared with published measurements on 249 pairs, whatever face was measured and with a pair's two barriers related by its measured gap, and were 0.45 eV off for electrons and 0.53 for holes (root mean square), with the largest misses on wide gaps. Their differences between two substrates under one metal beat predicting none, though for electrons only narrowly without the gaps of over 5 eV, but those between two metals on one substrate didn't: they were 0.44 eV off against 0.38, though 70% of those measured at 0.2 eV or more had the right sign. The works were compared with those of 62 pairs, mostly from liquid drops on ceramics or glass and then raised by 28% (the median by which the solid metals' calculated surface energies exceed their liquids' measured surface tensions), and were 0.76 J/m² too high on average, most of all on nitrides, SiC and diamond, and their differences were worse than predicting none (1.04 against 0.54 J/m²). The dipole is unchecked. Where two metals' barriers were calculated to differ by 0.65 eV or more, the measured difference was typically a third of that, so a ranking of metals is the calculation's, and may not hold in real contacts. The 25 electron barriers that were calculated at 0.6 eV or less, with 1.5 eV or more for holes, were 0.5 eV too low on average. About a fifth of the library was added after this comparison: most of its magnets, ordered alloys and semimetals, every crystal of over 24 atoms, and those with Pr, Nd or a noble gas. Eleven electron barriers with those metals, seven of them Cr's, were then 0.77 eV off, or 0.43 without Cr on BN, which was 2.2 eV too low. Three more were stopped unfinished.", "properties": {"electron barrier": {"bar": "missed, with an error in a change of substrate of 0.63 eV, against a bar of 0.40 and 1.31 for predicting no change", "least_change_taken_as_resolved": "0.65 eV"}, "hole barrier": {"bar": "missed, with an error in a change of substrate of 0.80 eV, against a bar of 0.40 and 1.71 for predicting no change", "least_change_taken_as_resolved": "0.8 eV"}}, "failed": {"a barrier's change between two metals on one substrate": "an error of 0.44 eV, against a bar of 0.40 and 0.38 for predicting no change", "work of separation": "an error in a change of 1.04 J/m², against a bar of 0.45 and 0.54 for predicting no change"}}, "known_limit": "Against measurements of liquid metals on crystals with a gap, this method's works of separation did worse than predicting no change. They are those of ideal, clean faces, and can be many times the measured ones, above all on diamond, SiC and nitrides.", "warnings": ["Nothing tests how far the two crystals would react in time, or whether this interface could be grown. Other faces, endings or oxygen contents can give very different values."], "caution": "Some of these results are doubtful; see the notes after them.", "substrate": {"formula": "GaO2H", "space_group": "Pnma", "lattice_lengths_A": [9.763, 2.968, 4.479], "face": "(100)", "cells_in_the_ending": 1, "outer_planes_before_relaxing": "O, H at 0.3 Å, Ga at 0.8 Å, O at 1.3 Å", "on_the_relaxed_bare_face": "each element's outermost atom lies at a depth of 0.0 Å for O, 0.1 Å for H and 1.0 Å for Ga", "hse06_gap_eV": 5.52, "r2scan_rvv10_gap_without_spin_orbit_coupling_eV": 4.35, "spin_orbit_coupling_included": true, "bare_ionisation_energy_eV": 8.72, "bare_electron_affinity_eV": 3.2}, "film": {"formula": "FePt", "space_group": "P4/mmm", "lattice_lengths_A": [2.727, 2.727, 3.709], "face": "(100)", "cells_in_the_ending": 1, "outer_planes_before_relaxing": "Fe, Pt at 1.4 Å, Fe at 2.7 Å", "on_the_relaxed_bare_face": "each element's outermost atom lies at a depth of 0.0 Å for Fe and 1.1 Å for Pt", "note": "The lattice lengths are the unstrained crystal's, and the bare levels the strained film's.", "bare_work_function_eV": 3.93}, "fit": "4 cells of FePt(100) on 3 of GaO₂H(100), with [010] along [011], in 39.9 Å² and 136 atoms; the film is strained by +2.5% and −3.8% in the plane and +0.7% along its normal", "values": {"electron_barrier_eV": 1.03, "hole_barrier_eV": 4.5, "work_of_separation_J_per_m2": 0.85, "shortest_distance_across_A": 2.02, "interface_dipole_eV": -0.29}, "standard_errors": {}, "definitions": {"electron_barrier_eV": "The substrate's conduction edge less the Fermi level.", "hole_barrier_eV": "The Fermi level less the substrate's valence edge.", "work_of_separation_J_per_m2": "The energy to part the interface into two relaxed slabs, with the film still strained.", "shortest_distance_across_A": "The shortest distance between an atom of the substrate and one of the film.", "interface_dipole_eV": "How far joining raises the film's levels against the substrate's, from where a common vacuum level puts them."}, "search": ["the learned potential PET-MAD, with D3's dispersion, relaxed 32 placings of 2 pairs of endings, and has a work of separation of 1.92 J/m² for this one", "GaO₂H ends, before relaxing and in one cell of its face, in O, H at 0.3 Å, Ga at 0.8 Å, O at 1.3 Å", "FePt ends, before relaxing and in one cell of its face, in Fe, Pt at 1.4 Å, Fe at 2.7 Å", "FePt's (100) is (110) on the fcc-like axes that are often used for it", "the potential has no spin, and was given Cr in place of Fe", "in the search, ferromagnetic FePt kept its bulk's structure throughout"], "other_endings": ["in the same DFT with FePt ending in Pt, Fe at 1.4 Å, Pt at 2.7 Å, which ranks 0.20 J/m² behind: electron barrier 1.61 eV, hole barrier 3.91 eV, dipole +0.06 eV and work of separation 0.93 J/m², with a bare work function of 4.87 eV for FePt and Pt–O nearest across (its joined cell's furthest atom, of H, moved 0.75 Å)"], "bonding": "shortest distance across 2.02 Å (Fe–O, the film's atom first); contacts within 1.17 times their covalent radii and 0.7 Å of both atoms' shortest: Fe–O 7.5 per nm² at 2.02–2.20 Å, Fe–Ga 2.5 per nm² at 2.56 Å", "structure": {"cell_A": [[2.968, 4.479, 0.0], [-5.936, 4.479, 0.0], [0.0, 0.0, 46.08]], "symbols": "O H Ga O O Ga H O O H Ga O O Ga H O O H Ga O O Ga H O O H Ga O O Ga H O O H Ga O O Ga H O O H Ga O O Ga H O O H Ga O O Ga H O O H Ga O O Ga H O O H Ga O O Ga H O O H Ga O O Ga H O O H Ga O O Ga H O O H Ga O O Ga H O Pt Fe Pt Fe Pt Fe Pt Fe Pt Fe Pt Fe Pt Fe Pt Fe Pt Fe Pt Fe Pt Fe Pt Fe Pt Fe Pt Fe Pt Fe Pt Fe Pt Fe Pt Fe Pt Fe Pt Fe", "substrate_atoms": 96, "positions_from_the_learned_potential_A": [[-2.23, 5.08, 6.81], [-2.22, 6.04, 6.97], [-3.71, 4.25, 7.8], [-2.23, 7.52, 8.18], [-0.74, 5.33, 9.36], [-2.23, 6.48, 9.8], [-3.71, 4.06, 10.33], [-3.71, 3.12, 10.66], [-2.23, 5.83, 11.76], [-2.23, 4.89, 12.11], [-0.74, 6.96, 12.61], [-2.23, 8.09, 13.1], [-0.74, 5.85, 14.21], [-2.23, 4.72, 14.7], [-0.74, 7.13, 15.2], [-3.71, 3.59, 15.55], [-2.23, 5.37, 16.64], [-2.23, 6.31, 16.99], [-3.71, 4.24, 17.49], [-2.23, 7.58, 17.98], [-0.74, 5.34, 19.09], [-2.23, 6.48, 19.58], [-3.71, 4.07, 20.08], [-3.71, 3.13, 20.43], [-2.24, 5.83, 21.53], [-2.24, 4.92, 21.92], [-0.75, 6.93, 22.38], [-2.23, 8.08, 22.9], [-0.82, 5.74, 23.92], [-2.16, 4.49, 24.67], [-0.82, 6.99, 24.87], [-3.7, 3.43, 25.29], [-5.19, 5.08, 6.81], [0.74, 1.56, 6.97], [2.23, 4.25, 7.8], [0.74, 3.04, 8.18], [-3.71, 5.33, 9.36], [0.74, 2.0, 9.8], [2.23, 4.06, 10.33], [-3.71, 7.6, 10.66], [0.74, 1.35, 11.76], [-5.19, 4.89, 12.11], [-3.71, 6.96, 12.61], [0.74, 3.61, 13.1], [-3.71, 5.85, 14.21], [-5.19, 4.72, 14.7], [-3.71, 7.13, 15.2], [2.23, 3.59, 15.55], [-5.19, 5.37, 16.64], [0.74, 1.83, 16.99], [2.23, 4.24, 17.49], [0.74, 3.1, 17.98], [-3.71, 5.34, 19.09], [0.74, 2.0, 19.58], [2.23, 4.07, 20.08], [-3.71, 7.61, 20.43], [0.74, 1.38, 21.55], [-5.19, 4.93, 21.9], [-3.71, 7.0, 22.32], [0.74, 3.54, 23.06], [-3.67, 5.77, 23.88], [-5.13, 4.61, 24.53], [-3.51, 6.49, 24.57], [-3.13, 7.43, 25.66], [0.74, 5.08, 6.81], [0.74, 6.04, 6.97], [-0.74, 4.25, 7.8], [-2.23, 3.04, 8.18], [-0.74, 0.85, 9.36], [-2.23, 2.0, 9.8], [-0.74, 4.06, 10.33], [-0.74, 3.12, 10.66], [0.74, 5.83, 11.76], [0.74, 4.89, 12.11], [-0.74, 2.48, 12.61], [-2.23, 3.61, 13.1], [-0.74, 1.37, 14.21], [0.74, 4.72, 14.7], [-0.74, 2.65, 15.2], [-0.74, 3.59, 15.55], [0.74, 5.37, 16.64], [-2.23, 1.83, 16.99], [-0.74, 4.24, 17.49], [-2.23, 3.1, 17.98], [-0.74, 0.86, 19.09], [-2.23, 2.0, 19.58], [-0.74, 4.07, 20.08], [-0.74, 3.13, 20.43], [0.75, 5.82, 21.55], [0.75, 4.91, 21.93], [-0.74, 2.52, 22.33], [-2.22, 3.53, 22.97], [-0.71, 1.22, 23.92], [0.64, 4.72, 24.62], [-0.76, 1.96, 24.65], [-1.19, 2.82, 25.63], [-1.24, 6.22, 39.27], [-3.47, 6.22, 37.9], [-1.24, 6.22, 36.53], [-3.47, 6.22, 35.15], [-1.24, 6.22, 33.78], [-3.47, 6.22, 32.41], [-1.24, 6.22, 31.03], [-3.47, 6.22, 29.66], [-1.24, 6.22, 28.28], [-3.47, 6.22, 26.91], [1.73, 3.98, 39.27], [-0.5, 3.98, 37.9], [1.73, 3.98, 36.53], [-0.5, 3.98, 35.15], [1.73, 3.98, 33.78], [-0.5, 3.98, 32.41], [1.73, 3.98, 31.03], [-0.5, 3.98, 29.66], [1.73, 3.98, 28.28], [-0.5, 3.98, 26.91], [-2.72, 3.98, 39.27], [-4.95, 3.98, 37.9], [-2.72, 3.98, 36.53], [-4.95, 3.98, 35.15], [-2.72, 3.98, 33.78], [-4.95, 3.98, 32.41], [-2.72, 3.98, 31.03], [-4.95, 3.98, 29.66], [-2.72, 3.98, 28.28], [-4.95, 3.98, 26.91], [0.24, 1.74, 39.27], [-1.98, 1.74, 37.9], [0.24, 1.74, 36.53], [-1.98, 1.74, 35.15], [0.24, 1.74, 33.78], [-1.98, 1.74, 32.41], [0.24, 1.74, 31.03], [-1.98, 1.74, 29.66], [0.24, 1.74, 28.28], [-1.98, 1.74, 26.91]], "relaxed_positions_A": [[-2.23, 5.08, 6.81], [-2.22, 6.04, 6.97], [-3.71, 4.25, 7.8], [-2.23, 7.52, 8.18], [-0.74, 5.33, 9.36], [-2.23, 6.48, 9.8], [-3.71, 4.06, 10.33], [-3.71, 3.12, 10.66], [-2.23, 5.83, 11.76], [-2.23, 4.89, 12.11], [-0.74, 6.96, 12.61], [-2.23, 8.09, 13.1], [-0.74, 5.85, 14.21], [-2.23, 4.72, 14.7], [-0.74, 7.13, 15.2], [-3.71, 3.59, 15.55], [-2.23, 5.37, 16.64], [-2.23, 6.31, 16.99], [-3.71, 4.24, 17.49], [-2.23, 7.58, 17.98], [-0.74, 5.34, 19.09], [-2.23, 6.48, 19.58], [-3.71, 4.07, 20.08], [-3.71, 3.13, 20.43], [-2.23, 5.82, 21.5], [-2.26, 4.88, 21.79], [-0.74, 6.89, 22.39], [-2.2, 8.08, 22.79], [-0.8, 5.84, 24.0], [-2.23, 4.7, 24.36], [-0.72, 7.7, 25.88], [-3.74, 4.14, 25.53], [-5.19, 5.08, 6.81], [0.74, 1.56, 6.97], [2.23, 4.25, 7.8], [0.74, 3.04, 8.18], [-3.71, 5.33, 9.36], [0.74, 2.0, 9.8], [2.23, 4.06, 10.33], [-3.71, 7.6, 10.66], [0.74, 1.35, 11.76], [-5.19, 4.89, 12.11], [-3.71, 6.96, 12.61], [0.74, 3.61, 13.1], [-3.71, 5.85, 14.21], [-5.19, 4.72, 14.7], [-3.71, 7.13, 15.2], [2.23, 3.59, 15.55], [-5.19, 5.37, 16.64], [0.74, 1.83, 16.99], [2.23, 4.24, 17.49], [0.74, 3.1, 17.98], [-3.71, 5.34, 19.09], [0.74, 2.0, 19.58], [2.23, 4.07, 20.08], [-3.71, 7.61, 20.43], [0.73, 1.39, 21.51], [-5.17, 4.92, 21.82], [-3.74, 7.01, 22.36], [0.74, 3.64, 23.0], [-3.71, 5.85, 23.88], [-5.19, 4.66, 24.32], [-3.55, 7.12, 24.85], [-3.39, 7.96, 25.38], [0.74, 5.08, 6.81], [0.74, 6.04, 6.97], [-0.74, 4.25, 7.8], [-2.23, 3.04, 8.18], [-0.74, 0.85, 9.36], [-2.23, 2.0, 9.8], [-0.74, 4.06, 10.33], [-0.74, 3.12, 10.66], [0.74, 5.83, 11.76], [0.74, 4.89, 12.11], [-0.74, 2.48, 12.61], [-2.23, 3.61, 13.1], [-0.74, 1.37, 14.21], [0.74, 4.72, 14.7], [-0.74, 2.65, 15.2], [-0.74, 3.59, 15.55], [0.74, 5.37, 16.64], [-2.23, 1.83, 16.99], [-0.74, 4.24, 17.49], [-2.23, 3.1, 17.98], [-0.74, 0.86, 19.09], [-2.23, 2.0, 19.58], [-0.74, 4.07, 20.08], [-0.74, 3.13, 20.43], [0.76, 5.82, 21.55], [0.76, 4.9, 21.96], [-0.72, 2.51, 22.4], [-2.25, 3.56, 22.87], [-0.68, 1.37, 24.0], [0.75, 4.89, 24.7], [-0.82, 2.71, 24.9], [-1.08, 3.52, 25.44], [-0.67, 7.23, 39.49], [-2.89, 7.23, 38.12], [-0.67, 7.23, 36.74], [-2.89, 7.23, 35.37], [-0.67, 7.23, 33.99], [-2.89, 7.23, 32.62], [-0.68, 7.23, 31.27], [-2.9, 7.22, 29.88], [-0.65, 7.22, 28.48], [-2.93, 7.31, 27.26], [2.3, 4.99, 39.49], [0.07, 4.99, 38.12], [2.3, 4.99, 36.74], [0.07, 4.99, 35.37], [2.3, 4.99, 33.99], [0.07, 4.99, 32.62], [2.31, 4.98, 31.27], [0.08, 5.0, 29.95], [2.28, 5.02, 28.52], [0.14, 5.01, 27.18], [-2.15, 4.99, 39.49], [-4.38, 4.99, 38.12], [-2.15, 4.99, 36.74], [-4.38, 4.99, 35.37], [-2.15, 4.99, 33.99], [-4.38, 4.99, 32.62], [-2.16, 4.99, 31.27], [-4.36, 4.97, 29.88], [-2.08, 4.98, 28.48], [-4.34, 5.07, 27.42], [0.82, 2.75, 39.49], [-1.41, 2.75, 38.12], [0.82, 2.75, 36.74], [-1.41, 2.75, 35.37], [0.82, 2.75, 33.99], [-1.41, 2.75, 32.62], [0.83, 2.75, 31.27], [-1.42, 2.77, 29.95], [0.78, 2.79, 28.51], [-1.43, 2.66, 27.23]], "largest_force_eV_per_A": 0.122}, "notes_on_the_results": {"warnings": ["Relaxation hadn't settled in the joined cell (0.12 eV/Å)."]}, "run_times": ["structure search with the learned potential PET-MAD and D3 (136 atoms): 381 s on 16 vCPUs (AMD EPYC).", "r²SCAN+rVV10 potentials and edges of a bulk crystal in our DFT code (16 atoms): 7 s on 16 vCPUs (Intel Xeon).", "HSE06 band edges of a bulk crystal in our DFT code (16 atoms): 7 s on 16 vCPUs (AMD EPYC).", "r²SCAN+rVV10 relaxation of a slab in our DFT code, 8 runs (40 to 136 atoms): 95 to 2,649 s each on 16 vCPUs (Intel Xeon).", "r²SCAN+rVV10 single point of a slab in our DFT code, 5 runs (40 to 136 atoms): 68 to 1,525 s each on 16 vCPUs (Intel Xeon)."]}